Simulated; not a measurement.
{"property": "nucleation of a metal on a surface: a small cluster, flat against heaped", "metal": "Mg", "atoms": 3, "substrate": "Cu(100)", "series": ["Mg clusters on Cu(100), by the number of atoms", "Clusters of 3 atoms on Cu(100), by the metal", "Clusters of 3 Mg atoms, by the substrate"], "slab": "The slab was cut from the bulk crystal, and its lowest 32 atoms are held. Its cell has 80 atoms.", "method": "Plane-wave PAW DFT, with a dipole correction, a 3×3 k-mesh and 0.15 eV of Gaussian smearing, from which the energies are extrapolated to none. r²SCAN+rVV10 (cutoff 450 eV) chose the structures. RPBE (420 eV) and PBEsol (420 eV) relaxed those again wherever they give a value, with no wider search. Each of these has its own lattice constant. In the DFT code each final energy had a search for lower electronic states with collinear spins, which doesn't try every magnetic order. There is no spin–orbit, zero-point or thermal term, and no vibrations were calculated. The free atom is in each method's lowest state, which needn't be the real atom's.", "search": "The learned potentials PET-MAD-S v1.6.0 and PET-OMat-S v1.0.0 (with D3) relaxed 200 random, grown and altered starts, and any that split or came within 4.3 Å of its periodic image was dropped. r²SCAN+rVV10 at 450 eV on a 2×2 k-mesh shifted off Γ began to relax 9 of their low structures, and went on with 6, of which 4 had the full settings. A potential also chose some of the relaxations' steps, but every structure here ends on DFT's own forces (at most 0.06 eV/Å, or 0.08 in the other relaxed methods).", "definitions": "A cluster is heaped if an atom sits on top of others, or stands over 1.2 Å above one and clearly further from the slab, so an upright one counts. Any other is called flat, and can be tilted, puckered or even three-dimensional. Either may be a saddle. One under which a bond of the slab has parted counts apart, as reacted. Reactions, alloying and defects weren't searched for. But for their difference, the energies are of the lower of flat and heaped, and a positive binding is a gain.", "known_errors": "This method missed our own marks against measurements. In r²SCAN+rVV10, dimers' binding on metals had a median error of 47% (0.09 eV; always guessing the measured median gives 34%), too strong in 6 of 14, with the right sign in 10 of 11 changes over 0.1 eV. Lone atoms' binding, nearly all on metals, had a median error of 26% (0.53 eV; always guessing the measured median gives 15%), too strong in 21 of 26, with the right sign in 48 of 62 changes over 0.1 eV. Whether the flat cluster of six is the lower gave the observed wetting in 50 of 59 pairs, and wrongly said 'wets' in 9 and 'does not wet' in 0, while guessing that metals alone are wetted gets 50. No nitride, silica or passivated face was among these. A search of twice the effort from another seed, on 25 random pairs of this sort, ended over 0.1 eV lower for 8 of 129 structures and as much higher for 1 (by at most 1.2 eV, or 11% of that one's binding against free atoms). It found 6 forms that the first hadn't, and missed 3. With a denser mesh (and a metal one layer thicker) or a wider sheet, the binding per atom of 12 clusters of four against free atoms moved by at most 0.09 eV (2%). Heaped less flat moved by at most 0.11 eV (10% of its mean size), but for one case whose new search missed the lowest heap, by 2.0 eV.", "doubts": ["Some of these results are doubtful; see the notes after them."], "note": "Its heaped form is an upright chain, and not a compact mound.", "energies_eV": {"binding per atom, against lone adatoms": {"r²SCAN+rVV10": 0.07, "RPBE": 0.09, "PBEsol": 0.06}, "binding of the last atom, against a lone adatom": {"r²SCAN+rVV10": 0.08, "RPBE": 0.12, "PBEsol": 0.06}, "energy per atom over the bulk metal": {"r²SCAN+rVV10": -0.3, "RPBE": -0.09, "PBEsol": -0.31}, "binding per atom, against free atoms": {"r²SCAN+rVV10": 2.12, "RPBE": 1.43, "PBEsol": 2.03}}, "agreement_on_the_sign": {"binding per atom, against lone adatoms": "all 3 methods agree"}, "structures_in_r²SCAN+rVV10": {"surface_cell_ang": [[10.07, 0.0], [0.0, 10.07]], "flat": {"shape": "a line", "raised_atoms": 0, "distances_between_neighbours_ang": [3.44, 3.44], "each_atom's_nearest_in_the_slab_ang": ["Cu 2.54, Cu 2.63, Cu 2.63, Cu 2.68", "Cu 2.60, Cu 2.60, Cu 2.66, Cu 2.66", "Cu 2.54, Cu 2.63, Cu 2.63, Cu 2.68"], "heights_over_the_clean_slab's_highest_atom_but_H_ang": [1.94, 1.96, 1.94], "largest_move_of_a_slab_atom_but_H_ang": 0.05, "bader_charge_e": 3.19, "atoms'_Hirshfeld_moments_muB": [0.0, 0.0, 0.0], "moment_of_the_cell_muB": 0.0, "work_function_eV": 3.51, "binding_within_the_cluster_lifted_off_and_frozen_eV": 0.32, "binding_of_that_frozen_cluster_to_the_slab_eV": 6.03, "distance_to_its_periodic_image_ang": 7.1, "atoms_from_its_middle_ang": ["Mg -2.43 -2.43 -0.01", "Mg 0.00 0.00 0.01", "Mg 2.43 2.43 -0.01"], "nearest_slab_atoms_ang": ["Cu -1.24 -1.24 -1.91", "Cu 1.24 1.24 -1.91", "Cu 3.78 1.24 -1.93", "Cu -1.24 -3.78 -1.93", "Cu 1.24 3.78 -1.93", "Cu -3.78 -1.24 -1.93", "Cu 1.28 -1.28 -1.94", "Cu -1.28 1.28 -1.94", "Cu -3.77 -3.77 -1.90", "Cu 3.77 3.77 -1.90"]}, "heaped": {"shape": "a line", "raised_atoms": 2, "distances_between_neighbours_ang": [2.99, 3.21], "each_atom's_nearest_in_the_slab_ang": ["Cu 2.63, Cu 2.63, Cu 2.64, Cu 2.64", "Cu 4.96", "Cu 7.97"], "heights_over_the_clean_slab's_highest_atom_but_H_ang": [1.93, 4.81, 7.91], "largest_move_of_a_slab_atom_but_H_ang": 0.04, "bader_charge_e": 1.16, "atoms'_Hirshfeld_moments_muB": [0.0, 0.1, 0.2], "moment_of_the_cell_muB": 0.4, "work_function_eV": 3.04, "binding_within_the_cluster_lifted_off_and_frozen_eV": 0.21, "binding_of_that_frozen_cluster_to_the_slab_eV": 2.7, "distance_to_its_periodic_image_ang": 9.7, "atoms_from_its_middle_ang": ["Mg -0.15 -0.78 -2.95", "Mg 0.00 -0.01 -0.07", "Mg 0.15 0.79 3.03"], "nearest_slab_atoms_ang": ["Cu -1.41 -2.03 -4.88", "Cu 1.11 -2.03 -4.88", "Cu -1.41 0.49 -4.88", "Cu 1.12 0.49 -4.88"]}}, "lone_adatom": {"binding_against_the_free_atom_eV": {"r²SCAN+rVV10": 2.04, "RPBE": 1.34, "PBEsol": 1.97}, "in_r²SCAN+rVV10": {"each_atom's_nearest_in_the_slab_ang": ["Cu 2.61, Cu 2.61, Cu 2.62, Cu 2.62"], "heights_over_the_clean_slab's_highest_atom_but_H_ang": [1.93], "largest_move_of_a_slab_atom_but_H_ang": 0.04, "bader_charge_e": 1.09, "atoms'_Hirshfeld_moments_muB": [0.0], "moment_of_the_cell_muB": 0.0, "work_function_eV": 4.04}}, "free_atom's_unpaired_electrons": {"r²SCAN+rVV10": 0.0, "RPBE": 0.0, "PBEsol": 0.0}, "bulk_metal_cohesive_energy_eV": {"r²SCAN+rVV10": 1.82, "RPBE": 1.33, "PBEsol": 1.72}, "clean_slab_in_r²SCAN+rVV10": {"work_function_eV": 4.6}, "other_runs": "Those of the lone adatom, the clean slab and the other references are in this pair's record of two atoms, and each smaller cluster's in its own.", "notes_on_the_results": {"doubts": ["With 3 Mg, a heaped structure that was about 1.9 eV lower on the rough settings didn't keep that form as it was relaxed further. So the heaped one that is left lies high, and the energies that would rest on it are left out.", "The program questioned the state or energy of the heaped cluster in r²SCAN+rVV10 (density_in_vacuum), the heaped cluster in RPBE (density_in_vacuum) and the heaped cluster in PBEsol (density_in_vacuum)."]}, "run_times": ["search for a cluster's structures on the learned potential PET-MAD-S v1.6.0 (83 atoms): 471 s on 8 vCPUs (AMD EPYC).", "search for a cluster's structures on the learned potential PET-OMat-S v1.0.0 (83 atoms): 220 s on 8 vCPUs (Intel Xeon).", "r²SCAN+rVV10 points of a first look at a cluster (first steps chosen on PET-MAD-S v1.6.0, corrected to them), in the DFT code, 5 runs (83 atoms): 18 to 20 s each on one H100.", "r²SCAN+rVV10 points of a first look at a cluster (first steps chosen on PET-OMat-S v1.0.0, corrected to them), in the DFT code, 4 runs (83 atoms): 17 to 18 s each on one H100.", "r²SCAN+rVV10 points that relax a cluster, with the search for lower states (first steps chosen on PET-MAD-S v1.6.0, corrected to them), in the DFT code, 3 runs (83 atoms): 40 to 127 s each on one H100.", "r²SCAN+rVV10 points that relax a cluster, with the search for lower states (first steps chosen on PET-OMat-S v1.0.0, corrected to them), in the DFT code (83 atoms): 68 s on one H100.", "RPBE points that relax a cluster, with the search for lower states (first steps chosen on PET-MAD-S v1.6.0, corrected to them), in the DFT code, 2 runs (83 atoms): 28 s each on one H100.", "PBEsol points that relax a cluster, with the search for lower states (first steps chosen on PET-MAD-S v1.6.0, corrected to them), in the DFT code, 2 runs (83 atoms): 26 to 28 s each on one H100.", "r²SCAN+rVV10 single points of a cluster lifted off its slab, with the search for lower states, in the DFT code, 2 runs (3 atoms): 10 s each on one H100."]}